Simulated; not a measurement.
{"property": "local vibrational modes of a defect", "host": "4H-SiC", "formula": "SiC", "defect": "As on a site of Si paired with an interstitial O", "symbol": "As_Si–O_i", "charge": "-1", "space_group_of_the_host": "P6_3mc", "series": ["Local modes of an interstitial O paired with another defect, in 4H-SiC", "Local modes of As_Si–O_i in 4H-SiC, by charge", "Local modes of As_Si–O_i(-1) across hosts"], "method": "Every value is calculated by DFT, and not measured, in the plane-wave PAW program VASP 6.6.1, and is in the meta-GGA r²SCAN unless it's under another method's name. The cell has 96 sites, on the lattice of r²SCAN in our DFT code, with one mean-value k-point, a cutoff of 500 eV and the PAW files As_GW, C_GW_new, O_GW_new and Si. Its charge has a uniform background, and its forces no correction for that. Each run began with a rough one in PBEsol, from neutral atoms, whose mismatch in charge can set off a BRMIX warning there. The form and spin that it starts from were the lowest at this charge in HSE06, in a search of many sites, shapes and spins in our DFT code, on an earlier build, in which this charge is stable for some Fermi levels. That leaves out states whose carrier spreads into the host's bands. Such a search misses a lower form in about 4% of cases. r²SCAN relaxed that start, and moved the light atom (O#1) by ±0.02 Å along three axes. The other force constants began as the perfect supercell's in r²SCAN, with guessed springs for new bonds. Those that a local mode needs were then calculated, by further moves along it, until at least 95% of it lay along calculated moves. That analysis is by our own code. To compare methods, the screened hybrid HSE06 and the GGAs PBEsol and RPBE were each set to relax the defect in that cell, and to move it there along the highest of those modes, up to three (only the highest of a degenerate set), allowing for a small change in their shape. All keep that one lattice. Each method's own would change its values. There is no dispersion term, spin–orbit coupling, temperature or zero-point expansion of the lattice.", "lab_check": "For modes of heavier atoms, r²SCAN passed a check against 45 measured lines in semiconductors, with none in an oxide. It found no mode for one. Its harmonic values of the rest were 2.0% off on average and 9% at worst, and its changes between defects in one host were 8% off, with the right sign in 269 of the 270 that were over 3%. HSE06 was about 2% off, and PBEsol and RPBE 3 to 4% too low. Over both H and heavier atoms, 45 isotope shifts were 4.6% off. Most of the measured lines were read in abstracts, reviews and tables, and no mode in a gap of the host's bands was among them.", "known_error": "In 95 defects in oxides, nitrides and other crystals with wide gaps, a cell of about twice this size changed local modes by 0.5% on average and 2.6% at most, but for one that relaxed otherwise. A 2×2×2 k-mesh changed those of about 120 defects by 0.2% on average and 3% at most. Harder PAW files at 950 eV changed 115 defects' modes by 0.5% on average and 7% at most. Moving every atom changed three defects' by at most 0.2%. A mode near a band's edge can count as local in one cell and not in another, and one can be missed if it's weakly localised, above all in a gap, or if it lies mostly on a displaced neighbour. Under 1,000 cm⁻¹ HSE06's values, which come from its forces, are now and then rough. ", "definitions": "A local mode here lies outside the perfect crystal's phonon bands (over 1% above their top, or in a gap and 2.5% clear of them), and has at least 30% of its kinetic energy on the light atoms and their neighbours. The defect's other atoms may have modes of their own, which are given apart, and only where they were calculated and lie over 2% above the bands. The point group is that of the atoms within about 3 Å of the defect, to 0.05 Å. Modes that it makes degenerate are given as one, at their mean, since the cell's shape and its k-points can split them, and can lower the point group too. Wavenumbers are harmonic unless they're called anharmonic, and are for each element's commonest isotope. Whether a mode shows in infrared absorption or Raman scattering isn't calculated. A light atom's force constants and own wavenumbers are with every other atom held, along its three principal axes, and aren't lines of a spectrum. Its quartiles are those of the wavenumbers among which its kinetic energy along that axis is shared once all atoms move. Inside the host's bands these are rough, since they rest mostly on the perfect crystal's force constants, and are no sharp lines. A small v is a vacancy.", "structure_in_r²SCAN": {"shape": "One As lies on a 4-fold site of Si, with 4 C at 1.93 to 1.94 Å. One O lies between the sites, with 3 Si at 1.73 to 1.74 Å. Those two atoms are 2.66 Å apart.", "point_group": "Cs", "atoms_Å": {"O#1": "0.000 0.000 0.000", "Si#2": "1.435 0.810 -0.522", "Si#3": "-1.437 0.809 -0.521", "Si#4": "-0.002 -1.664 -0.492", "As#5": "-0.001 1.754 2.007"}, "largest_force_left_eV/Å": 0.007}, "electrons_in_r²SCAN": {"net_spin_μB": 0, "least_gap_within_one_spin_at_the_k_point_eV": 2.69, "energies_of_other_net_spins_above_it_unrelaxed_eV": {"2 μB": 2.84}}, "top_of_the_host's_phonon_bands_in_r²SCAN": "956 cm⁻¹, from the force constants of a perfect cell of 160 sites. Those lack the long-range field of the longest longitudinal optical waves, which may lie higher, or in a gap. Without that field a gap among the optical bands can also close, and a mode in it then isn't listed.", "local_modes": [{"r²SCAN_wavenumber_cm⁻¹": 644, "degeneracy": 1, "lies": "in the gap between the host's phonon bands, from 627 to 740 cm⁻¹", "motion": "It's mostly a motion of other atoms, with under a tenth of its kinetic energy on O#1.", "shares_of_its_kinetic_energy": {"Si#4": 0.15, "Si#2": 0.11, "Si#3": 0.11, "O#1": 0.07}, "moves_for_a_longest_of_1": {"O#1": "-0.01 0.18 0.90", "Si#2": "0.65 0.52 -0.26", "Si#3": "-0.65 0.49 -0.28", "Si#4": "-0.02 -0.95 -0.31", "As#5": "0.00 0.06 0.06"}, "changes_of_bonds_with_those_moves": {"O#1–Si#2": 1.05, "O#1–Si#3": 1.04, "O#1–Si#4": 1.43}, "isotopes_in_r²SCAN": [{"change": "¹⁸O in place of ¹⁶O at O#1", "no_value": "It then mixes with other modes, or no longer counts as local."}], "by_method_cm⁻¹": {"r²SCAN": 644, "HSE06": 647, "PBEsol": 626, "RPBE": 629}, "methods'_range_as_%_of_their_mean": 3.2}], "light_atoms_in_r²SCAN": [{"atom": "O#1", "neighbours_Å": {"Si#2": 1.728, "Si#3": 1.729, "Si#4": 1.735}, "principal_axes": [{"axis": "-0.99 -0.14 0.01", "force_constant_eV/Å²": 31.7, "own_wavenumber_cm⁻¹": 734, "quartiles_cm⁻¹": [610, 630, 970]}, {"axis": "-0.14 0.99 -0.03", "force_constant_eV/Å²": 31.0, "own_wavenumber_cm⁻¹": 726, "quartiles_cm⁻¹": [580, 620, 970]}, {"axis": "0.00 0.03 1.00", "force_constant_eV/Å²": 15.6, "own_wavenumber_cm⁻¹": 514, "quartiles_cm⁻¹": [330, 470, 540]}]}], "bonds_by_method_Å": {"mean from O#1 to Si#2, Si#3 and Si#4": {"r²SCAN": 1.731, "HSE06": 1.731, "PBEsol": 1.745, "RPBE": 1.748}}, "host_crystal": {"primitive_cell_Å": ["3.0779 0.0000 0.0000", "-1.5390 2.6655 0.0000", "0.0000 0.0000 10.0772"], "supercell_matrices": {"96 sites": [[4, 2, 0], [-2, 2, 0], [1, 2, 1]]}}, "run_times": ["r²SCAN relaxation, force constants and local modes, in VASP, in the small cell (97 atoms): 2,412 s on 16 vCPUs (Intel Xeon).", "HSE06 relaxation and displacements, in VASP, in the small cell (97 atoms): 619 s on 32 vCPUs (Intel Xeon).", "PBEsol relaxation and displacements, in VASP, in the small cell (97 atoms): 308 s on 16 vCPUs (Intel Xeon).", "RPBE relaxation and displacements, in VASP, in the small cell (97 atoms): 276 s on 16 vCPUs (Intel Xeon).", "r²SCAN single point at another spin, in VASP, in the small cell (97 atoms): 239 s on 16 vCPUs (AMD EPYC)."]}